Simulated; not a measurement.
{"series": "Adsorption of the monoaminosilanes on bare α-quartz SiO₂(0001), closed by siloxane bridges", "what_changes": "the amino group", "about": "These values are gathered from the members' own records, and the series may have further members that aren't given here. A pair of members is compared in the methods that have both. The methods disagree on it if two put it in opposite orders, each by more than any stated margin, and it's otherwise too close to tell if one is within that margin. Signs are counted likewise. A percentage is null where the mean size is within the margin. Agreement between methods doesn't show that they're right.", "quantities": [{"quantity": "adsorption energy, in eV", "methods_and_checks": ["Plane-wave PAW DFT, with one adsorbate in a periodic slab's cell. A learned potential proposed the poses, r²SCAN+rVV10 relaxed the best, and the other functionals took its lowest structure, which they relaxed again on metals and left as it was elsewhere, so another form may be lower in them. Each value is for the lowest structure found in which the adsorbate stays whole, counted from the clean slab and the free adsorbate, and is negative for binding. A member that reacted in every start, or in effect in its lowest structure, is missing. Reactions weren't searched for and no barrier was calculated, so a member with no remark on a lower product may be only metastable too. Members can also differ in their cell, as each one's coverage shows, and unlike surfaces in their slab's thickness and in how fully they're ended."], "members": [{"member": "SiH3(NMe2)", "note": "0.7 per nm²; no bond to the surface; its class is unchecked against measurements", "r²SCAN+rVV10": -0.43, "rev-vdW-DF2": -0.39, "RPBE-D3": -0.42, "HSE06-D3": -0.5, "ωB97M-V": -0.49}, {"member": "SiH3(NiPr2)", "note": "0.7 per nm²; no bond to the surface; its class is unchecked against measurements", "r²SCAN+rVV10": -0.45, "rev-vdW-DF2": -0.4, "RPBE-D3": -0.48, "HSE06-D3": -0.54, "ωB97M-V": -0.51}, {"member": "SiH3(NSi2H6)", "note": "0.7 per nm²; no bond to the surface; its class is unchecked against measurements", "r²SCAN+rVV10": -0.42, "rev-vdW-DF2": -0.41, "RPBE-D3": -0.45, "HSE06-D3": -0.61, "ωB97M-V": -0.51}], "agreement": {"margin": 0.05, "all methods": {"on_each_member's_sign": {"agree": 3, "disagree": 0}, "on_each_pair's_order": {"agree": 0, "disagree": 0, "too_close_to_tell": 3}}, "rev-vdW-DF2 against r²SCAN+rVV10": {"on_each_member's_sign": {"agree": 3, "disagree": 0}, "on_each_pair's_order": {"agree": 0, "disagree": 0, "too_close_to_tell": 3}, "mean_difference": 0.0333, "mean_absolute_difference_as_percent_of_the_mean_size": 7.7, "mean_absolute_difference_in_changes_between_members_as_percent_of_their_mean_size": null}, "RPBE-D3 against r²SCAN+rVV10": {"on_each_member's_sign": {"agree": 3, "disagree": 0}, "on_each_pair's_order": {"agree": 0, "disagree": 0, "too_close_to_tell": 3}, "mean_difference": -0.0167, "mean_absolute_difference_as_percent_of_the_mean_size": 5.4, "mean_absolute_difference_in_changes_between_members_as_percent_of_their_mean_size": null}, "HSE06-D3 against r²SCAN+rVV10": {"on_each_member's_sign": {"agree": 3, "disagree": 0}, "on_each_pair's_order": {"agree": 0, "disagree": 0, "too_close_to_tell": 3}, "mean_difference": -0.117, "mean_absolute_difference_as_percent_of_the_mean_size": 26.9, "mean_absolute_difference_in_changes_between_members_as_percent_of_their_mean_size": null}, "ωB97M-V against r²SCAN+rVV10": {"on_each_member's_sign": {"agree": 3, "disagree": 0}, "on_each_pair's_order": {"agree": 0, "disagree": 0, "too_close_to_tell": 3}, "mean_difference": -0.07, "mean_absolute_difference_as_percent_of_the_mean_size": 16.2, "mean_absolute_difference_in_changes_between_members_as_percent_of_their_mean_size": null}}}]}